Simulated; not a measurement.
{"material": "amorphous Si₅₇Y₄₃ oxynitride with 29% N", "family": "silicate, aluminate and oxynitride glasses", "design": {"Al": 0, "Mg": 0, "Sr": 0, "La": 0, "Y": 43, "Sc": 0, "Ta": 0, "Ti": 0, "nitrogen": 29}, "nominal_atomic_percent": {"Si": 22.27, "Y": 16.8, "O": 43.25, "N": 17.67}, "method": "One small cell of this glass, which a learned potential quenched from the melt. r²SCAN in the DFT code relaxed the atoms without spin, in a cell whose volume the potential had set, and HSE06 was run on the result. A gap lies between a cell's highest filled and lowest empty levels at Γ, so tail and defect states count. The formation energy is from the elements' crystals and O₂ and N₂ molecules, with no correction. The quench is many orders of magnitude faster than any real melt's, and the glass has no hydrogen or pores, so a deposited film may be denser or lighter. This composition may crystallise, unmix or lose nitrogen when it is really melted.", "check_against_measurements": "None of these values has been checked against measurements.", "atoms_in_the_cell": {"N": 14, "O": 34, "Si": 17, "Y": 14}, "shows_crystalline_order": false, "formation_energy_ev_per_atom": -2.748, "r2scan_gap_ev": 3.559, "hse06_gap_ev": 4.443, "relaxation": {"converged": true, "steps": 6, "energy_change_ev": -0.129, "largest_force_left_ev_per_angstrom": 0.031}, "structure_from_the_learned_potential": {"cubic_cell_side_angstrom": 10.118, "positions_angstrom": {"N": [[0.277, 5.973, 0.942], [1.715, 5.593, 8.562], [0.592, 5.007, 5.93], [0.771, 8.075, 2.457], [3.236, 1.686, 8.506], [1.229, 0.406, 1.041], [6.247, 3.575, 5.224], [6.457, 7.307, 6.754], [6.049, 4.076, 2.603], [1.003, 8.183, 9.613], [1.593, 1.038, 6.343], [3.895, 9.719, 0.418], [4.49, 9.268, 7.904], [7.218, 2.266, 7.565]], "O": [[5.174, 8.6, 4.766], [0.057, 0.032, 4.123], [8.95, 7.905, 4.317], [7.26, 9.72, 7.587], [7.306, 5.605, 0.933], [2.668, 3.657, 6.87], [6.561, 7.903, 2.221], [4.084, 1.48, 5.745], [5.823, 1.093, 9.532], [7.765, 4.834, 7.054], [6.891, 3.403, 10.063], [3.428, 3.613, 3.794], [6.496, 8.048, 9.316], [1.351, 8.122, 5.215], [8.495, 1.287, 9.87], [6.906, 0.801, 5.253], [5.411, 4.25, 7.828], [9.183, 6.511, 8.53], [1.198, 2.956, 2.403], [3.08, 9.862, 3.207], [0.473, 3.133, 8.204], [1.614, 5.694, 3.332], [3.586, 1.832, 1.925], [3.749, 6.964, 6.105], [8.969, 9.105, 1.155], [4.719, 6.025, 9.702], [9.724, 2.334, 4.564], [9.24, 0.695, 6.614], [3.344, 4.274, 1.194], [8.653, 3.431, 2.007], [7.07, 0.707, 2.57], [8.069, 5.437, 4.01], [2.992, 6.979, 1.421], [5.472, 6.038, 4.346]], "Si": [[0.517, 8.963, 0.932], [6.084, 8.618, 7.821], [7.595, 0.883, 6.683], [5.265, 7.171, 5.575], [0.357, 8.52, 4.041], [1.096, 4.413, 7.437], [4.28, 0.445, 9.085], [2.921, 0.294, 1.673], [1.511, 6.574, 1.958], [6.565, 4.742, 4.104], [0.192, 1.123, 5.423], [7.271, 4.021, 1.436], [7.186, 2.021, 9.238], [2.795, 3.239, 2.322], [0.458, 6.513, 9.421], [6.601, 3.709, 6.841], [2.959, 1.957, 6.82]], "Y": [[6.758, 9.588, 0.762], [4.972, 6.071, 1.768], [9.495, 1.41, 2.145], [3.607, 4.167, 9.098], [8.974, 6.426, 6.285], [2.756, 5.267, 5.166], [8.591, 6.961, 2.07], [10.036, 4.245, 3.732], [0.612, 1.104, 8.67], [3.275, 7.717, 9.344], [3.178, 9.405, 5.374], [6.835, 5.869, 8.825], [5.282, 2.059, 3.884], [7.082, 9.184, 3.993]]}}, "structure_relaxed_by_dft": {"cubic_cell_side_angstrom": 10.118, "positions_angstrom": {"N": [[0.3, 5.963, 0.965], [1.736, 5.556, 8.575], [0.579, 4.986, 5.941], [0.773, 8.068, 2.462], [3.185, 1.652, 8.496], [1.222, 0.407, 1.045], [6.244, 3.6, 5.229], [6.448, 7.304, 6.75], [6.074, 4.087, 2.606], [1.03, 8.154, 9.629], [1.588, 1.038, 6.32], [3.856, 9.702, 0.402], [4.493, 9.267, 7.89], [7.191, 2.279, 7.576]], "O": [[5.205, 8.628, 4.746], [0.027, 0.04, 4.104], [8.977, 7.898, 4.319], [7.244, 9.736, 7.576], [7.34, 5.609, 0.928], [2.66, 3.638, 6.876], [6.596, 7.925, 2.208], [4.089, 1.482, 5.743], [5.772, 1.094, 9.533], [7.773, 4.831, 7.063], [6.842, 3.402, 10.078], [3.413, 3.586, 3.803], [6.498, 8.049, 9.302], [1.336, 8.159, 5.251], [8.396, 1.249, 9.901], [6.912, 0.851, 5.239], [5.402, 4.271, 7.811], [9.212, 6.483, 8.533], [1.2, 2.936, 2.407], [3.049, 9.851, 3.196], [0.44, 3.126, 8.22], [1.624, 5.691, 3.354], [3.576, 1.822, 1.903], [3.744, 6.994, 6.028], [8.985, 9.098, 1.164], [4.738, 5.999, 9.728], [9.684, 2.341, 4.564], [9.226, 0.707, 6.606], [3.322, 4.28, 1.216], [8.66, 3.434, 1.98], [7.045, 0.725, 2.567], [8.093, 5.432, 4.028], [3.017, 6.993, 1.457], [5.508, 6.064, 4.33]], "Si": [[0.529, 8.962, 0.932], [6.082, 8.616, 7.814], [7.578, 0.91, 6.679], [5.275, 7.2, 5.55], [0.378, 8.532, 4.047], [1.107, 4.386, 7.443], [4.249, 0.421, 9.066], [2.906, 0.297, 1.664], [1.537, 6.572, 1.98], [6.576, 4.758, 4.1], [0.175, 1.125, 5.408], [7.28, 4.035, 1.424], [7.122, 2.022, 9.247], [2.795, 3.221, 2.325], [0.48, 6.472, 9.438], [6.599, 3.725, 6.845], [2.958, 1.953, 6.804]], "Y": [[6.786, 9.604, 0.747], [4.984, 6.081, 1.775], [9.496, 1.416, 2.136], [3.598, 4.154, 9.142], [8.984, 6.418, 6.292], [2.766, 5.249, 5.174], [8.627, 6.97, 2.1], [10.043, 4.237, 3.72], [0.659, 1.099, 8.623], [3.294, 7.709, 9.367], [3.19, 9.394, 5.349], [6.833, 5.873, 8.821], [5.299, 2.075, 3.913], [7.131, 9.211, 3.994]]}}, "run_times": ["a learned potential's quench at 7 K/ps in LAMMPS, 4 melts to a run, 4 runs (399 to 402 atoms): 3,242 to 3,300 s each on 4 vCPUs (AMD EPYC).", "a learned potential's quench of 6 small cells in LAMMPS (82 atoms): 191 s on 4 vCPUs (AMD EPYC).", "r²SCAN relaxation, 6 runs (79 to 82 atoms): 39 to 62 s each on 16 vCPUs (Intel Xeon).", "r²SCAN single point, 6 runs (79 to 82 atoms): 6 to 14 s each on 16 vCPUs (Intel Xeon).", "HSE06 single point, 6 runs (79 to 82 atoms): 13 to 42 s each on 16 vCPUs (AMD EPYC, Intel Xeon)."]}